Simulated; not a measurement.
{"formula": "Sr3ZrSi2O9", "space_group": "P2_1/c", "property": "orbital make-up of the electronic states", "method": {"name": "r²SCAN, with Löwdin's projections of the states", "program": "our DFT code", "known_error": "In our tests on 61 crystals, our DFT code and VASP agreed within 0.05 eV on a centre and 1 point on a share nine times in ten, but another choice of orbitals often changes a share by 10 to 60% of itself, and typically moves a centre by 0.1 eV, or by 0.3 for an early metal's d and 0.7 for a metal's p."}, "notes": ["Our DFT code projects the states on free atoms' orbitals, made orthogonal by Löwdin's method, and our own script averages over energy, so counts and shares are approximate.", "A shell's centre is the mean energy of the middle 80% of its filled states, over all its element's atoms, and its marks are the means around their 10% and 90% points. Its count includes its share of the bonds, so a formally empty shell has one too.", "What a shell has below the lowest energy that is counted, as in the 2s bands of N, O and F, is left out, so its count can be short.", "Energies are from the valence-band top, and states are counted down to −12 eV. A shell may have gaps between its marks, so its centre is a mean and needn't be a level. Weight in a distant band can pull a mark far out, and the centre too.", "The shares of the highest filled and the lowest empty state are means over any states that are degenerate with them. Those within 0.3 eV can differ, since a flatter band nearby can outweigh that state.", "The rest of the states lies in shells that aren't named, such as most elements' outer s, or in no orbital, as between the atoms. At the lowest empty state it is so large that the named shells are a poor description. Most metals' empty p shells aren't projected on, so their neighbours' counts and shares take in part of that weight.", "The empty d shell of Sr is projected on for the shares, and not for the counts.", "The d shell of Sr is wide enough to take in part of the neighbours' states, so its weight in the filled states can be too high.", "The remaining notes are on the crystal's structure and ground state.", "The gap in r²SCAN is typically 20 to 30% too narrow, by our tests."], "structure": {"cell": {"a": 7.597, "b": 10.368, "c": 10.943, "beta": 91.24}, "sites": [["Sr", "4e", 0.1182, 0.1594, 0.0804], ["Sr", "4e", 0.3688, 0.0796, 0.3856], ["Sr", "4e", 0.3697, 0.6841, 0.4053], ["Zr", "4e", 0.1192, 0.5582, 0.1122], ["Si", "4e", 0.1679, 0.6271, 0.6897], ["Si", "4e", 0.4069, 0.137, 0.7966], ["O", "4e", 0.0821, 0.5074, 0.7628], ["O", "4e", 0.0889, 0.1104, 0.5078], ["O", "4e", 0.1061, 0.7302, 0.2334], ["O", "4e", 0.1462, 0.6014, 0.5453], ["O", "4e", 0.3147, 0.0051, 0.7486], ["O", "4e", 0.3259, 0.6118, 0.0176], ["O", "4e", 0.359, 0.2368, 0.2154], ["O", "4e", 0.3797, 0.6132, 0.7315], ["O", "4e", 0.3813, 0.1646, 0.9401]], "relaxed_in": "r²SCAN", "starting_structure": "a guess, made by putting other elements into another crystal's structure, and relaxing or resizing it with learned potentials"}, "values": {"filled_shells": {"Zr 4d": {"electrons_per_atom": 1.8, "centre_eV": -2.47, "lower_mark_eV": -4.3, "upper_mark_eV": -1.0}, "Si 3p": {"electrons_per_atom": 0.9, "centre_eV": -3.68, "lower_mark_eV": -5.9, "upper_mark_eV": -1.8}, "O 2p": {"electrons_per_atom": 5.2, "centre_eV": -1.91, "lower_mark_eV": -4.5, "upper_mark_eV": -0.4}}, "shares_within_0.3_eV_of_the_valence_band_top_percent": {"O 2p": 95, "Sr 4d": 2, "Zr 4d": 1, "the rest": 2}, "shares_within_0.3_eV_of_the_conduction_band_bottom_percent": {"Zr 4d": 72, "O 2p": 13, "Sr 4d": 5, "Si 3p": 1, "the rest": 10}, "shares_of_the_highest_filled_state_percent": {"O 2p": 96, "Sr 4d": 2, "the rest": 2}, "shares_of_the_lowest_empty_state_percent": {"Zr 4d": 35, "O 2p": 9, "Sr 4d": 5, "the rest": 50}}, "ground_state": {"method": "r²SCAN", "program": "our DFT code", "energy_above_hull_meV_per_atom": 0, "magnetic_order": "none"}, "run_times": {"this_property": ["Our DFT code, r²SCAN single point with density of states, 2 runs (60 atoms, 36 k-points, 240-point k-mesh for the density of states): 4.7 to 5.1 min each on 16 vCPUs (AMD EPYC).", "Of these, the runs added for the analysis of the shells (methods run: r²SCAN) used 75 vCPU-minutes.", "Of these, the runs added for the analysis of the band edges (methods run: r²SCAN) used 81 vCPU-minutes.", "A calculation may also rest on runs that weren't added for it."]}}